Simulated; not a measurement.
{"material": "R3m BaTiO₃(11-20) on Cmcm KCuO₂(110)", "family": "junctions of semiconductors and insulators", "design": {"substrate": "KCuO2", "film": "BaTiO3 R3m", "fit": 1}, "method": "One abrupt interface between two stoichiometric slabs in vacuum, at 0 K, with the film strained to the substrate. The bulk runs that line the slabs up are on that build too, but HSE06's edges are from an earlier one, and keep the places that they have there against the middle of r²SCAN+rVV10's gap. Indices are on the axes of each space group's standard setting. Each crystal was relaxed beforehand in r²SCAN+rVV10 in VASP. The learned potential PET-MAD ranked its faces and endings, and with D3 chose the arrangement, and but for magnetic metals and some other magnets set the film's thinning and inner displacements and each slab's far face, which DFT at first holds as they are. On earlier builds of our DFT code (PAW, 480 eV, dipole correction), r²SCAN+rVV10 first relaxed up to 6 Å on each side of the interface, and the same atoms of each slab alone, for up to three pairs of endings. The reported pair is the one that then had the highest work of separation less the cost of its two cuts, which is the potential's less what the bare slabs gain in DFT. Our DFT code's own optimiser moved every atom of the film, in the joined cell and alone, and the substrate's outer layers in the joined cell. The bare substrate stayed as it was. Band edges are those of the unstrained bulk crystals in HSE06, plus any spin–orbit shift, lined up by the atoms' potentials in each slab's middle, and followed to the interface along any field there. The spin–orbit shifts of KCuO₂ and BaTiO₃ are from r²SCAN in VASP.", "check_against_measurements": {"summary": "The valence offsets were compared with published measurements on 103 pairs, whatever face was measured, and the conduction offsets on 40, many of them derived from measured gaps. They were 0.91 and 0.93 eV off (root mean square). Half of the valence offsets were within 0.38 eV, but 19 missed by over 1 eV, and the worst by 3.9 eV. Sorted afterwards, those with a face that is said to be made neutral by a partly filled plane, or with a warning of a field, did no better than predicting no change, and those with a gap of over 6 eV were about 1.2 eV off. The work and the dipole are unchecked. About a fifth of the library was added after this comparison: most of its magnets, ordered alloys and semimetals, every crystal of over 24 atoms, and those with Pr, Nd or a noble gas.", "properties": {"valence offset": {"bar": "missed, with a mean error in a change of 0.92 eV, against a bar of 0.35 and 1.76 for predicting no change", "least_change_taken_as_resolved": "0.95 eV"}, "conduction offset": {"bar": "missed, with a mean error in a change of 0.70 eV, against a bar of 0.35 and 1.42 for predicting no change", "least_change_taken_as_resolved": "0.95 eV"}}}, "known_limit": "Our DFT code often warns that a k-mesh, which is shifted off Γ, lacks the crystal's symmetry. For 107 bulk crystals with that warning, the HSE06 gaps were within 0.1 eV of VASP's. Its effect on the slabs is untested.", "warnings": ["Nothing tests how far the two crystals would react in time, or whether this interface could be grown. Other faces, endings or oxygen contents can give very different values."], "caution": "Some of these results are doubtful; see the notes after them.", "substrate": {"formula": "KCuO2", "space_group": "Cmcm", "lattice_lengths_A": [4.301, 11.591, 5.406], "face": "(110)", "cells_in_the_ending": 1, "outer_planes_before_relaxing": "K, O₂ at 0.8 Å, Cu₂ at 1.2 Å, O₂ at 1.6 Å", "on_the_relaxed_bare_face": "each element's outermost atom lies at a depth of 0.0 Å for K, 0.9 Å for O and 1.1 Å for Cu", "hse06_gap_eV": 2.94, "r2scan_rvv10_gap_without_spin_orbit_coupling_eV": 1.25, "spin_orbit_coupling_included": true, "bare_ionisation_energy_eV": 5.09, "bare_electron_affinity_eV": 2.15}, "film": {"formula": "BaTiO3", "space_group": "R3m", "lattice_lengths_A": [5.654, 5.654, 6.944], "face": "(11-20)", "cells_in_the_ending": 1, "outer_planes_before_relaxing": "O, BaTiO at 1.4 Å, O₂ at 2.8 Å (the cut goes through a plane of O₂, and leaves it partly filled, with O)", "on_the_relaxed_bare_face": "each element's outermost atom lies at a depth of 0.0 Å for O, 1.0 Å for Ba and 1.3 Å for Ti", "note": "The lattice lengths are the unstrained crystal's, and the bare levels the strained film's.", "hse06_gap_eV": 3.67, "r2scan_rvv10_gap_without_spin_orbit_coupling_eV": 2.59, "spin_orbit_coupling_included": true, "bare_ionisation_energy_eV": 6.99, "bare_electron_affinity_eV": 3.32}, "fit": "3 cells of BaTiO₃(11-20) on 2 of KCuO₂(110), with [1-102] along [001], in 66.8 Å² and 201 atoms; the film is strained by +3.0% and −4.6% in the plane, and started at +0.2% along its normal", "values": {"valence_offset_eV": 0.05, "conduction_offset_eV": 0.78, "work_of_separation_J_per_m2": 0.5, "shortest_distance_across_A": 2.5, "interface_dipole_eV": 1.95, "alignment": "between types I and II, as the two valence edges are nearly level"}, "standard_errors": {}, "definitions": {"valence_offset_eV": "The film's valence edge less the substrate's.", "conduction_offset_eV": "The film's conduction edge less the substrate's.", "work_of_separation_J_per_m2": "The energy to part the interface into two relaxed slabs, with the film still strained.", "shortest_distance_across_A": "The shortest distance between an atom of the substrate and one of the film.", "interface_dipole_eV": "How far joining raises the film's levels against the substrate's, from where a common vacuum level puts them."}, "search": ["the learned potential PET-MAD, with D3's dispersion, relaxed 32 placings, and has a work of separation of 0.63 J/m² for this one", "KCuO₂ ends, before relaxing and in one cell of its face, in K, O₂ at 0.8 Å, Cu₂ at 1.2 Å, O₂ at 1.6 Å", "BaTiO₃ ends, before relaxing and in one cell of its face, in O, BaTiO at 1.4 Å, O₂ at 2.8 Å (the cut goes through a plane of O₂, and leaves it partly filled, with O)"], "other_endings": [], "bonding": "shortest distance across 2.50 Å (O–K, the film's atom first); contacts within 1.17 times their covalent radii and 0.7 Å of both atoms' shortest: O–K 6.0 per nm² at 2.50–2.88 Å, Ba–O 4.5 per nm² at 2.77–3.12 Å, Ba–Cu 3.0 per nm² at 3.34–3.45 Å", "structure": {"cell_A": [[5.406, 0.0, 0.0], [0.0, 12.363, 0.0], [0.0, 0.0, 57.6]], "symbols": "K O O Cu Cu O O K K O O Cu Cu O O K K O O Cu Cu O O K K O O Cu Cu O O K K O O Cu Cu O O K K O O Cu Cu O O K K O O Cu Cu O O K K O O Cu Cu O O K K O O Cu Cu O O K K O O Cu Cu O O K K O O Cu Cu O O K K O O Cu Cu O O K O Ba Ti O O O Ba Ti O O O Ba Ti O O O Ba Ti O O O Ba Ti O O O Ba Ti O O O Ba Ti O O O Ba Ti O O O Ba Ti O O O Ba Ti O O O Ba Ti O O O Ba Ti O O O Ba Ti O O O Ba Ti O O O Ba Ti O O O Ba Ti O O O Ba Ti O O O Ba Ti O O O Ba Ti O O O Ba Ti O O O Ba Ti O O", "substrate_atoms": 96, "positions_from_the_learned_potential_A": [[4.06, 0.86, 6.97], [2.69, 5.05, 7.87], [0.02, 5.05, 7.86], [4.06, 3.89, 8.11], [1.35, 3.85, 8.11], [2.72, 2.69, 8.4], [5.4, 2.68, 8.39], [1.35, 0.64, 9.42], [4.06, 2.69, 10.98], [2.68, 0.6, 11.84], [0.03, 0.6, 11.84], [4.05, 5.66, 12.26], [1.35, 5.6, 12.28], [2.73, 4.48, 12.69], [5.38, 4.48, 12.69], [1.35, 2.37, 13.48], [4.05, 4.21, 15.09], [2.68, 2.09, 15.87], [0.03, 2.09, 15.87], [4.05, 0.97, 16.29], [1.35, 0.92, 16.31], [2.73, 5.98, 16.72], [5.38, 5.98, 16.72], [1.35, 3.86, 17.51], [4.05, 5.7, 19.12], [2.68, 3.59, 19.91], [0.03, 3.59, 19.91], [4.05, 2.47, 20.32], [1.35, 2.41, 20.34], [2.73, 1.29, 20.76], [5.38, 1.29, 20.76], [1.35, 5.36, 21.54], [4.05, 1.02, 23.15], [2.68, 5.08, 23.94], [0.03, 5.08, 23.94], [4.05, 3.96, 24.35], [1.35, 3.91, 24.37], [2.73, 2.79, 24.75], [5.38, 2.8, 24.78], [1.32, 0.74, 25.64], [4.01, 2.93, 27.16], [2.66, 0.89, 27.98], [0.02, 1.01, 28.21], [3.64, 5.9, 28.5], [0.95, 5.92, 28.57], [2.28, 4.76, 28.07], [5.0, 4.71, 28.83], [1.43, 2.87, 29.6], [4.06, 7.04, 6.97], [2.69, 11.23, 7.87], [0.02, 11.23, 7.86], [4.06, 10.07, 8.11], [1.35, 10.03, 8.11], [2.72, 8.87, 8.4], [5.4, 8.87, 8.39], [1.35, 6.82, 9.42], [4.06, 8.87, 10.98], [2.68, 6.78, 11.84], [0.03, 6.78, 11.84], [4.05, 11.84, 12.26], [1.35, 11.78, 12.28], [2.73, 10.66, 12.69], [5.38, 10.66, 12.69], [1.35, 8.55, 13.48], [4.05, 10.39, 15.09], [2.68, 8.27, 15.87], [0.03, 8.27, 15.87], [4.05, 7.15, 16.29], [1.35, 7.1, 16.31], [2.73, 12.16, 16.72], [5.38, 12.16, 16.72], [1.35, 10.04, 17.51], [4.05, 11.89, 19.12], [2.68, 9.77, 19.91], [0.03, 9.77, 19.91], [4.05, 8.65, 20.32], [1.35, 8.59, 20.34], [2.73, 7.48, 20.76], [5.38, 7.48, 20.76], [1.35, 11.54, 21.54], [4.05, 7.2, 23.15], [2.68, 11.27, 23.94], [0.03, 11.27, 23.94], [4.05, 10.15, 24.35], [1.35, 10.09, 24.37], [2.73, 8.99, 24.84], [5.38, 9.0, 24.88], [1.42, 6.81, 25.59], [3.89, 9.14, 27.31], [2.31, 7.11, 28.26], [4.97, 7.11, 28.91], [4.04, 12.28, 28.64], [1.35, 12.24, 28.72], [2.74, 11.08, 29.04], [5.35, 11.26, 29.39], [1.19, 9.09, 29.24], [2.58, 0.74, 50.63], [3.92, 10.97, 49.66], [1.41, 0.59, 49.32], [1.15, 11.09, 49.4], [2.54, 0.72, 47.92], [5.17, 0.77, 48.15], [1.28, 10.94, 46.59], [4.02, 0.56, 46.63], [3.99, 11.1, 46.64], [5.34, 0.73, 45.2], [2.63, 0.73, 45.23], [3.98, 10.95, 43.78], [1.26, 0.58, 43.77], [1.29, 11.1, 43.79], [2.63, 0.73, 42.37], [5.34, 0.73, 42.39], [1.28, 10.95, 40.95], [3.96, 0.58, 40.94], [4.0, 11.1, 40.96], [5.34, 0.73, 39.54], [2.63, 0.73, 39.56], [3.98, 10.95, 38.12], [1.26, 0.58, 38.11], [1.29, 11.1, 38.13], [2.62, 0.75, 36.74], [5.33, 0.73, 36.68], [1.26, 10.93, 35.34], [3.99, 0.53, 35.27], [3.95, 11.11, 35.32], [5.14, 0.75, 33.73], [2.5, 0.74, 34.0], [3.88, 11.04, 31.65], [1.33, 0.48, 32.64], [1.19, 11.01, 32.53], [2.34, 0.88, 31.25], [2.58, 8.98, 50.63], [3.92, 6.85, 49.66], [1.41, 8.83, 49.32], [1.15, 6.97, 49.4], [2.54, 8.96, 47.92], [5.17, 9.02, 48.15], [1.28, 6.82, 46.59], [4.02, 8.8, 46.63], [3.99, 6.98, 46.64], [5.34, 8.97, 45.2], [2.63, 8.97, 45.23], [3.98, 6.83, 43.78], [1.26, 8.83, 43.77], [1.29, 6.98, 43.79], [2.63, 8.97, 42.37], [5.34, 8.97, 42.39], [1.28, 6.83, 40.95], [3.96, 8.83, 40.94], [4.0, 6.98, 40.96], [5.34, 8.97, 39.54], [2.63, 8.97, 39.56], [3.98, 6.83, 38.12], [1.26, 8.83, 38.11], [1.29, 6.98, 38.13], [2.62, 9.0, 36.78], [5.33, 8.98, 36.68], [1.26, 6.81, 35.34], [4.02, 8.78, 35.25], [3.96, 6.98, 35.36], [5.12, 9.0, 33.75], [2.47, 8.92, 34.11], [3.97, 6.82, 31.63], [1.4, 8.81, 32.69], [1.15, 6.96, 32.51], [2.56, 8.93, 31.33], [2.58, 4.86, 50.63], [3.92, 2.73, 49.66], [1.41, 4.71, 49.32], [1.15, 2.85, 49.4], [2.54, 4.84, 47.92], [5.17, 4.89, 48.15], [1.28, 2.7, 46.59], [4.02, 4.68, 46.63], [3.99, 2.86, 46.64], [5.34, 4.85, 45.2], [2.63, 4.85, 45.23], [3.98, 2.71, 43.78], [1.26, 4.7, 43.77], [1.29, 2.86, 43.79], [2.63, 4.85, 42.37], [5.34, 4.85, 42.39], [1.28, 2.71, 40.95], [3.96, 4.7, 40.94], [4.0, 2.86, 40.96], [5.34, 4.85, 39.54], [2.63, 4.85, 39.56], [3.98, 2.71, 38.12], [1.26, 4.7, 38.11], [1.29, 2.86, 38.13], [2.61, 4.87, 36.76], [5.32, 4.85, 36.69], [1.25, 2.71, 35.32], [4.0, 4.73, 35.26], [3.97, 2.89, 35.26], [5.08, 4.98, 33.77], [2.47, 4.82, 34.03], [3.84, 2.76, 32.41], [1.35, 4.81, 32.62], [1.01, 2.98, 32.5], [2.48, 4.84, 31.25]], "relaxed_positions_A": [[4.06, 0.86, 6.97], [2.69, 5.05, 7.87], [0.02, 5.05, 7.86], [4.06, 3.89, 8.11], [1.35, 3.85, 8.11], [2.72, 2.69, 8.4], [5.4, 2.68, 8.39], [1.35, 0.64, 9.42], [4.06, 2.69, 10.98], [2.68, 0.6, 11.84], [0.03, 0.6, 11.84], [4.05, 5.66, 12.26], [1.35, 5.6, 12.28], [2.73, 4.48, 12.69], [5.38, 4.48, 12.69], [1.35, 2.37, 13.48], [4.05, 4.21, 15.09], [2.68, 2.09, 15.87], [0.03, 2.09, 15.87], [4.05, 0.97, 16.29], [1.35, 0.92, 16.31], [2.73, 5.98, 16.72], [5.38, 5.98, 16.72], [1.35, 3.86, 17.51], [4.05, 5.7, 19.12], [2.68, 3.59, 19.91], [0.03, 3.59, 19.91], [4.05, 2.47, 20.32], [1.35, 2.41, 20.34], [2.73, 1.29, 20.76], [5.38, 1.29, 20.76], [1.35, 5.36, 21.54], [4.05, 1.02, 23.15], [2.68, 5.08, 23.94], [0.03, 5.08, 23.94], [4.05, 3.96, 24.35], [1.35, 3.91, 24.37], [2.73, 2.78, 24.73], [5.38, 2.79, 24.76], [1.32, 0.72, 25.6], [4.03, 2.67, 27.12], [2.65, 0.61, 27.88], [0.01, 0.73, 28.14], [3.69, 5.62, 28.41], [1.0, 5.63, 28.46], [2.34, 4.47, 28.0], [5.05, 4.43, 28.75], [1.47, 2.57, 29.55], [4.06, 7.04, 6.97], [2.69, 11.23, 7.87], [0.02, 11.23, 7.86], [4.06, 10.07, 8.11], [1.35, 10.03, 8.11], [2.72, 8.87, 8.4], [5.4, 8.87, 8.39], [1.35, 6.82, 9.42], [4.06, 8.87, 10.98], [2.68, 6.78, 11.84], [0.03, 6.78, 11.84], [4.05, 11.84, 12.26], [1.35, 11.78, 12.28], [2.73, 10.66, 12.69], [5.38, 10.66, 12.69], [1.35, 8.55, 13.48], [4.05, 10.39, 15.09], [2.68, 8.27, 15.87], [0.03, 8.27, 15.87], [4.05, 7.15, 16.29], [1.35, 7.1, 16.31], [2.73, 12.16, 16.72], [5.38, 12.16, 16.72], [1.35, 10.04, 17.51], [4.05, 11.89, 19.12], [2.68, 9.77, 19.91], [0.03, 9.77, 19.91], [4.05, 8.65, 20.32], [1.35, 8.59, 20.34], [2.73, 7.48, 20.76], [5.38, 7.48, 20.76], [1.35, 11.54, 21.54], [4.05, 7.2, 23.15], [2.68, 11.27, 23.94], [0.03, 11.27, 23.94], [4.05, 10.15, 24.35], [1.35, 10.09, 24.37], [2.73, 8.98, 24.81], [5.38, 8.99, 24.84], [1.39, 6.82, 25.56], [3.95, 8.89, 27.31], [2.36, 6.83, 28.12], [5.03, 6.82, 28.78], [4.03, 11.97, 28.5], [1.34, 11.93, 28.58], [2.73, 10.78, 28.88], [5.34, 10.91, 29.19], [1.24, 8.76, 29.25], [2.67, 0.43, 50.47], [3.98, 10.67, 49.53], [1.49, 0.3, 49.19], [1.23, 10.78, 49.26], [2.58, 0.41, 47.76], [5.22, 0.46, 48.03], [1.34, 10.64, 46.46], [4.11, 0.26, 46.51], [4.04, 10.8, 46.51], [5.41, 0.42, 45.12], [2.7, 0.43, 45.03], [4.07, 10.64, 43.67], [1.4, 0.27, 43.66], [1.35, 10.8, 43.66], [2.69, 0.43, 42.24], [5.39, 0.44, 42.25], [1.36, 10.64, 40.84], [4.09, 0.27, 40.85], [4.05, 10.8, 40.84], [5.39, 0.44, 39.41], [2.69, 0.43, 39.42], [4.07, 10.63, 38.02], [1.39, 0.27, 38.03], [1.35, 10.8, 38.02], [2.7, 0.43, 36.61], [5.41, 0.43, 36.53], [1.34, 10.64, 35.24], [4.09, 0.22, 35.18], [4.04, 10.79, 35.21], [5.21, 0.42, 33.6], [2.59, 0.43, 33.88], [3.98, 10.75, 31.6], [1.43, 0.19, 32.53], [1.29, 10.7, 32.41], [2.44, 0.56, 31.12], [2.66, 8.67, 50.48], [3.99, 6.55, 49.53], [1.48, 8.53, 49.19], [1.23, 6.65, 49.26], [2.58, 8.65, 47.77], [5.21, 8.7, 48.03], [1.34, 6.52, 46.46], [4.1, 8.5, 46.5], [4.04, 6.67, 46.51], [5.41, 8.66, 45.12], [2.7, 8.67, 45.04], [4.07, 6.52, 43.67], [1.4, 8.5, 43.65], [1.35, 6.67, 43.66], [2.69, 8.67, 42.26], [5.39, 8.67, 42.26], [1.36, 6.52, 40.84], [4.09, 8.5, 40.84], [4.05, 6.67, 40.85], [5.38, 8.67, 39.43], [2.68, 8.67, 39.46], [4.07, 6.52, 38.02], [1.41, 8.5, 38.01], [1.35, 6.66, 38.03], [2.72, 8.68, 36.68], [5.43, 8.67, 36.56], [1.35, 6.51, 35.23], [4.13, 8.49, 35.15], [4.04, 6.67, 35.23], [5.19, 8.7, 33.61], [2.54, 8.63, 34.02], [4.04, 6.51, 31.72], [1.5, 8.53, 32.6], [1.26, 6.68, 32.41], [2.71, 8.64, 31.27], [2.67, 4.55, 50.48], [3.99, 2.43, 49.53], [1.48, 4.42, 49.19], [1.23, 2.54, 49.26], [2.58, 4.53, 47.77], [5.21, 4.58, 48.03], [1.34, 2.4, 46.46], [4.11, 4.38, 46.5], [4.04, 2.55, 46.51], [5.41, 4.54, 45.12], [2.7, 4.55, 45.04], [4.07, 2.4, 43.67], [1.4, 4.39, 43.66], [1.35, 2.55, 43.65], [2.69, 4.55, 42.24], [5.39, 4.55, 42.26], [1.36, 2.4, 40.84], [4.09, 4.38, 40.84], [4.05, 2.55, 40.84], [5.39, 4.55, 39.42], [2.69, 4.55, 39.43], [4.07, 2.4, 37.99], [1.4, 4.39, 38.02], [1.35, 2.55, 38.02], [2.7, 4.55, 36.64], [5.41, 4.54, 36.56], [1.34, 2.41, 35.21], [4.1, 4.43, 35.17], [4.05, 2.58, 35.13], [5.17, 4.67, 33.63], [2.56, 4.52, 33.91], [3.93, 2.45, 32.32], [1.44, 4.49, 32.51], [1.11, 2.65, 32.4], [2.56, 4.54, 31.13]], "largest_force_eV_per_A": 0.005}, "notes_on_the_results": {"warnings": ["BaTiO₃'s bare levels, and so the dipole, are those of its partly filled plane, and may be far from a real surface's. So may the line-up, where the crystals hardly bond.", "The film is thin, and has vacuum above it, so one under an electrode could keep more polarisation. Where the cell is wide enough, it may have lost its field by splitting into columns that are polarised in opposite directions, in a pattern that depends on the cell and can differ between the joined cell and the film alone. The comparison with measurements had nearly rigid films, and doesn't test a freed one."]}, "run_times": ["structure search with the learned potential PET-MAD and D3 (201 atoms): 363 s on 16 vCPUs (Intel Xeon).", "r²SCAN+rVV10 potentials and edges of a bulk crystal in our DFT code, 2 runs (5 to 8 atoms): 5 to 8 s each on 16 vCPUs (AMD EPYC, Intel Xeon).", "HSE06 band edges of a bulk crystal in our DFT code, 2 runs (5 to 8 atoms): 6 to 12 s each on 16 vCPUs (AMD EPYC).", "r²SCAN+rVV10 relaxation of a slab in our DFT code, 3 runs (96 to 201 atoms): 154 to 1,527 s each on 16 vCPUs (AMD EPYC).", "r²SCAN+rVV10 single point of a slab in our DFT code, 3 runs (96 to 201 atoms): 64 to 386 s each on 16 vCPUs (AMD EPYC, Intel Xeon).", "r²SCAN+rVV10 single point of a slab in our DFT code, 2 runs (201 atoms): 215 to 431 s each on 16 vCPUs (AMD EPYC, Intel Xeon).", "r²SCAN+rVV10 single point of a slab in our DFT code, 3 runs (96 to 105 atoms): 75 to 169 s each on 8 vCPUs (AMD EPYC, Intel Xeon).", "potentials and band edges of a bulk crystal in our DFT code, in r²SCAN+rVV10, 2 runs (5 to 8 atoms): 4 to 5 s each on 16 vCPUs (AMD EPYC).", "r²SCAN+rVV10 relaxation of a slab in our DFT code, by its own optimiser, 2 runs (105 to 201 atoms): 81 to 642 s each on 32 vCPUs (AMD EPYC, Intel Xeon).", "HSE06 band edges of KCuO₂, at listed points and over the zone, in our DFT code (8 atoms): 13 s on 16 vCPUs (AMD EPYC).", "HSE06 band edges of BaTiO₃, at listed points and over the zone, in our DFT code (5 atoms): 9 s on 16 vCPUs (AMD EPYC)."]}